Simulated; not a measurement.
{"material": "Fm-3m SnTe(100) on Cmc2₁ Mg₂PN₃(100)", "family": "junctions of semiconductors and insulators", "design": {"substrate": "Mg2PN3", "film": "SnTe", "fit": 1}, "method": "One abrupt interface between two stoichiometric slabs in vacuum, at 0 K, with the film strained to the substrate. Indices are on the axes of each space group's standard setting. Each crystal was relaxed beforehand in r²SCAN+rVV10 in VASP. The learned potential PET-MAD ranked its faces and endings, and with D3 chose the arrangement, and but for magnetic metals and some other magnets set the film's thinning and inner displacements and each slab's far face, which DFT holds as they are. r²SCAN+rVV10 in our DFT code (PAW, 480 eV, dipole correction) relaxed up to 6 Å on each side of the interface, and the same atoms of each slab alone, for up to three pairs of endings. The values are those of the pair with the highest work of separation less the cost of its two cuts, which is the potential's less what the bare slabs gain in DFT. Band edges are those of the unstrained bulk crystals in HSE06, plus any spin–orbit shift, lined up by the atoms' potentials in each slab's middle, and followed to the interface along any field there. The spin–orbit shifts of SnTe are HSE06's own, on that build. They're how far the whole zone's edges move, against the mean potential, when the coupling is turned on.", "check_against_measurements": {"summary": "The valence offsets were compared with published measurements on 103 pairs, whatever face was measured, and the conduction offsets on 40, many of them derived from measured gaps. They were 0.91 and 0.93 eV off (root mean square). Half of the valence offsets were within 0.38 eV, but 19 missed by over 1 eV, and the worst by 3.9 eV. Sorted afterwards, those with a face that is said to be made neutral by a partly filled plane, or with a warning of a field, did no better than predicting no change, and those with a gap of over 6 eV were about 1.2 eV off. The work and the dipole are unchecked. About a fifth of the library was added after this comparison: most of its magnets, ordered alloys and semimetals, every crystal of over 24 atoms, and those with Pr, Nd or a noble gas.", "properties": {"valence offset": {"bar": "missed, with a mean error in a change of 0.92 eV, against a bar of 0.35 and 1.76 for predicting no change", "least_change_taken_as_resolved": "0.95 eV"}, "conduction offset": {"bar": "missed, with a mean error in a change of 0.70 eV, against a bar of 0.35 and 1.42 for predicting no change", "least_change_taken_as_resolved": "0.95 eV"}}}, "known_limit": "Our DFT code often warns that a k-mesh, which is shifted off Γ, lacks the crystal's symmetry. For 107 bulk crystals with that warning, the HSE06 gaps were within 0.1 eV of VASP's. Its effect on the slabs is untested.", "warnings": ["Nothing tests how far the two crystals would react in time, or whether this interface could be grown. Other faces, endings or oxygen contents can give very different values."], "caution": "Some of these results are doubtful; see the notes after them.", "substrate": {"formula": "Mg2PN3", "space_group": "Cmc2_1", "lattice_lengths_A": [9.699, 5.637, 4.687], "face": "(100)", "cells_in_the_ending": 1, "outer_planes_before_relaxing": "Mg₂N₂, P₂N₂ at 1.6 Å, Mg₂N₂ at 3.1 Å", "on_the_relaxed_bare_face": "each element's outermost atom lies at a depth of 0.0 Å for Mg, 0.1 Å for N and 1.5 Å for P", "hse06_gap_eV": 5.15, "r2scan_rvv10_gap_without_spin_orbit_coupling_eV": 4.32, "spin_orbit_coupling_included": false, "bare_ionisation_energy_eV": 4.44, "bare_electron_affinity_eV": -0.7}, "film": {"formula": "SnTe", "space_group": "Fm-3m", "lattice_lengths_A": [6.337, 6.337, 6.337], "face": "(100)", "cells_in_the_ending": 1, "outer_planes_before_relaxing": "SnTe, SnTe at 3.2 Å", "on_the_relaxed_bare_face": "each element's outermost atom lies at a depth of 0.0 Å for Te and 0.1 Å for Sn", "note": "The lattice lengths are the unstrained crystal's, and the bare levels the strained film's.", "hse06_gap_eV": null, "r2scan_rvv10_gap_without_spin_orbit_coupling_eV": 0.06, "spin_orbit_coupling_included": true, "bare_ionisation_energy_eV": null, "bare_electron_affinity_eV": null}, "fit": "5 cells of SnTe(100) on 4 of Mg₂PN₃(100), with [011] along [001], in 105.7 Å² and 262 atoms; the film is strained by +4.6% and +0.6% in the plane and −0.3% along its normal", "values": {"valence_offset_eV": null, "conduction_offset_eV": null, "work_of_separation_J_per_m2": 0.61, "shortest_distance_across_A": 2.25, "interface_dipole_eV": 1.26, "alignment": null}, "standard_errors": {}, "definitions": {"valence_offset_eV": "The film's valence edge less the substrate's.", "conduction_offset_eV": "The film's conduction edge less the substrate's.", "work_of_separation_J_per_m2": "The energy to part the interface into two relaxed slabs, with the film still strained.", "shortest_distance_across_A": "The shortest distance between an atom of the substrate and one of the film.", "interface_dipole_eV": "How far joining raises the film's levels against the substrate's, from where a common vacuum level puts them."}, "search": ["the learned potential PET-MAD, with D3's dispersion, relaxed 32 placings, and has a work of separation of 0.60 J/m² for this one", "Mg₂PN₃ ends, before relaxing and in one cell of its face, in Mg₂N₂, P₂N₂ at 1.6 Å, Mg₂N₂ at 3.1 Å", "SnTe ends, before relaxing and in one cell of its face, in SnTe, SnTe at 3.2 Å"], "other_endings": [], "bonding": "shortest distance across 2.25 Å (Sn–N, the film's atom first); contacts within 1.17 times their covalent radii and 0.7 Å of both atoms' shortest: Sn–N 1.9 per nm² at 2.25–2.32 Å, Sn–Mg 1.9 per nm² at 2.84–3.06 Å, Te–Mg 3.8 per nm² at 2.85–3.17 Å", "structure": {"cell_A": [[4.687, 0.0, 0.0], [0.0, 22.548, 0.0], [0.0, 0.0, 53.76]], "symbols": "Mg Mg N N P P N N N N Mg Mg Mg Mg N N P P N N N N Mg Mg Mg Mg N N P P N N N N Mg Mg Mg Mg N N P P N N N N Mg Mg Mg Mg N N P P N N N N Mg Mg Mg Mg N N P P N N N N Mg Mg Mg Mg N N P P N N N N Mg Mg Mg Mg N N P P N N N N Mg Mg Mg Mg N N P P N N N N Mg Mg Mg Mg N N P P N N N N Mg Mg Mg Mg N N P P N N N N Mg Mg Mg Mg N N P P N N N N Mg Mg Mg Mg N N P P N N N N Mg Mg Mg Mg N N P P N N N N Mg Mg Mg Mg N N P P N N N N Mg Mg Mg Mg N N P P N N N N Mg Mg Sn Te Sn Te Sn Te Sn Te Sn Te Sn Te Sn Te Sn Te Sn Te Sn Te Sn Te Sn Te Sn Te Sn Te Sn Te Sn Te Sn Te Sn Te Sn Te Sn Te Sn Te Sn Te Sn Te Sn Te Sn Te Sn Te Sn Te Sn Te Sn Te Sn Te Sn Te Sn Te Sn Te Sn Te Sn Te", "substrate_atoms": 192, "positions_from_the_learned_potential_A": [[2.38, 1.9, 7.16], [0.04, 3.74, 7.16], [4.47, 1.73, 7.27], [2.13, 3.91, 7.27], [2.45, 4.71, 8.64], [0.1, 0.93, 8.63], [4.11, 5.02, 8.66], [1.77, 0.61, 8.66], [2.11, 3.92, 10.02], [4.46, 1.71, 10.02], [4.68, 3.76, 10.25], [2.33, 1.88, 10.25], [2.34, 4.7, 11.93], [4.68, 0.94, 11.93], [4.45, 4.53, 12.15], [2.11, 1.11, 12.15], [2.44, 1.91, 13.51], [0.1, 3.73, 13.51], [4.11, 2.2, 13.51], [1.76, 3.44, 13.51], [2.11, 1.11, 14.87], [4.45, 4.53, 14.87], [4.68, 0.94, 15.1], [2.34, 4.7, 15.1], [2.34, 1.88, 16.77], [4.68, 3.75, 16.77], [4.45, 1.71, 17.0], [2.11, 3.93, 17.0], [2.44, 4.72, 18.36], [0.1, 0.91, 18.36], [4.11, 5.02, 18.36], [1.76, 0.62, 18.36], [2.11, 3.93, 19.72], [4.45, 1.71, 19.72], [4.67, 3.76, 19.96], [2.34, 1.89, 19.92], [2.33, 4.69, 21.64], [4.69, 0.91, 21.59], [4.44, 4.51, 21.9], [2.11, 1.1, 21.76], [2.43, 1.82, 23.18], [0.1, 3.65, 23.21], [4.11, 2.13, 23.2], [1.76, 3.38, 23.22], [2.09, 0.97, 24.47], [4.45, 4.42, 24.64], [0.01, 0.8, 24.73], [2.32, 4.7, 24.76], [2.38, 7.53, 7.16], [0.04, 9.38, 7.16], [4.47, 7.37, 7.27], [2.13, 9.55, 7.27], [2.45, 10.34, 8.64], [0.1, 6.57, 8.63], [4.11, 10.66, 8.66], [1.77, 6.25, 8.66], [2.11, 9.56, 10.02], [4.46, 7.35, 10.02], [4.68, 9.4, 10.25], [2.33, 7.51, 10.25], [2.34, 10.34, 11.93], [4.68, 6.57, 11.93], [4.45, 10.16, 12.15], [2.11, 6.75, 12.15], [2.44, 7.54, 13.51], [0.1, 9.37, 13.51], [4.11, 7.84, 13.51], [1.76, 9.08, 13.51], [2.11, 6.75, 14.87], [4.45, 10.16, 14.87], [4.68, 6.57, 15.1], [2.34, 10.34, 15.1], [2.34, 7.52, 16.77], [4.68, 9.39, 16.77], [4.45, 7.35, 17.0], [2.11, 9.56, 17.0], [2.44, 10.36, 18.36], [0.1, 6.55, 18.36], [4.11, 10.65, 18.36], [1.76, 6.26, 18.36], [2.11, 9.56, 19.72], [4.45, 7.35, 19.72], [4.68, 9.4, 19.96], [2.34, 7.53, 19.93], [2.33, 10.34, 21.66], [4.68, 6.57, 21.6], [4.45, 10.15, 21.86], [2.1, 6.71, 21.77], [2.42, 7.48, 23.17], [0.09, 9.33, 23.23], [4.09, 7.78, 23.17], [1.75, 9.02, 23.19], [2.08, 6.65, 24.49], [4.44, 10.05, 24.62], [4.68, 6.56, 24.75], [2.33, 10.15, 24.88], [2.38, 13.17, 7.16], [0.04, 15.02, 7.16], [4.47, 13.0, 7.27], [2.13, 15.18, 7.27], [2.45, 15.98, 8.64], [0.1, 12.21, 8.63], [4.11, 16.3, 8.66], [1.77, 11.89, 8.66], [2.11, 15.2, 10.02], [4.46, 12.99, 10.02], [4.68, 15.04, 10.25], [2.33, 13.15, 10.25], [2.34, 15.97, 11.93], [4.68, 12.21, 11.93], [4.45, 15.8, 12.15], [2.11, 12.38, 12.15], [2.44, 13.18, 13.51], [0.1, 15.01, 13.51], [4.11, 13.47, 13.51], [1.76, 14.71, 13.51], [2.11, 12.38, 14.87], [4.45, 15.8, 14.87], [4.68, 12.21, 15.1], [2.34, 15.97, 15.1], [2.34, 13.16, 16.77], [4.68, 15.03, 16.77], [4.45, 12.98, 17.0], [2.11, 15.2, 17.0], [2.44, 16.0, 18.36], [0.1, 12.19, 18.36], [4.11, 16.29, 18.36], [1.76, 11.89, 18.36], [2.11, 15.2, 19.72], [4.45, 12.98, 19.72], [4.67, 15.02, 19.98], [2.34, 13.15, 19.94], [2.32, 15.9, 21.7], [4.67, 12.2, 21.63], [4.46, 15.74, 21.92], [2.11, 12.39, 21.8], [2.42, 13.07, 23.25], [0.09, 14.93, 23.32], [4.1, 13.4, 23.26], [1.76, 14.63, 23.31], [2.09, 12.17, 24.52], [4.43, 15.71, 24.69], [0.0, 12.06, 24.73], [2.32, 15.88, 24.92], [2.38, 18.81, 7.16], [0.04, 20.65, 7.16], [4.47, 18.64, 7.27], [2.13, 20.82, 7.27], [2.45, 21.62, 8.64], [0.1, 17.84, 8.63], [4.11, 21.94, 8.66], [1.77, 17.53, 8.66], [2.11, 20.84, 10.02], [4.46, 18.62, 10.02], [4.68, 20.67, 10.25], [2.33, 18.79, 10.25], [2.34, 21.61, 11.93], [4.68, 17.85, 11.93], [4.45, 21.44, 12.15], [2.11, 18.02, 12.15], [2.44, 18.82, 13.51], [0.1, 20.64, 13.51], [4.11, 19.11, 13.51], [1.76, 20.35, 13.51], [2.11, 18.02, 14.87], [4.45, 21.44, 14.87], [4.68, 17.85, 15.1], [2.34, 21.61, 15.1], [2.34, 18.79, 16.77], [4.68, 20.67, 16.77], [4.45, 18.62, 17.0], [2.11, 20.84, 17.0], [2.44, 21.63, 18.36], [0.1, 17.82, 18.36], [4.11, 21.93, 18.36], [1.76, 17.53, 18.36], [2.11, 20.84, 19.72], [4.45, 18.62, 19.72], [4.67, 20.66, 19.96], [2.34, 18.78, 19.93], [2.33, 21.59, 21.65], [4.68, 17.78, 21.6], [4.44, 21.42, 21.91], [2.12, 17.98, 21.76], [2.43, 18.71, 23.17], [0.1, 20.54, 23.22], [4.11, 19.03, 23.19], [1.76, 20.28, 23.2], [2.08, 17.87, 24.47], [4.45, 21.3, 24.64], [4.68, 17.72, 24.76], [2.32, 21.55, 24.78], [4.68, 1.74, 46.54], [2.02, 22.05, 46.6], [2.23, 22.05, 43.59], [4.39, 1.76, 43.56], [4.56, 1.75, 40.3], [2.21, 22.05, 40.3], [2.21, 22.05, 37.14], [4.56, 1.75, 37.14], [4.56, 1.75, 33.98], [2.21, 22.05, 33.98], [2.31, 21.88, 30.88], [4.5, 1.79, 30.8], [4.54, 3.07, 26.45], [2.2, 21.6, 27.59], [4.68, 19.78, 46.54], [2.02, 17.54, 46.6], [2.23, 17.54, 43.59], [4.39, 19.79, 43.56], [4.56, 19.79, 40.3], [2.21, 17.54, 40.3], [2.21, 17.54, 37.14], [4.56, 19.79, 37.14], [4.56, 19.79, 33.98], [2.21, 17.54, 33.98], [2.29, 17.53, 30.75], [4.53, 19.79, 30.84], [4.56, 20.07, 26.63], [2.2, 17.31, 27.7], [4.68, 15.27, 46.54], [2.02, 13.03, 46.6], [2.23, 13.03, 43.59], [4.39, 15.28, 43.56], [4.56, 15.28, 40.3], [2.21, 13.03, 40.3], [2.21, 13.03, 37.14], [4.56, 15.28, 37.14], [4.56, 15.28, 33.98], [2.21, 13.03, 33.98], [2.23, 13.18, 30.8], [4.52, 15.33, 30.84], [4.56, 15.38, 27.76], [2.18, 13.11, 27.79], [4.68, 10.76, 46.54], [2.02, 8.52, 46.6], [2.23, 8.52, 43.59], [4.39, 10.78, 43.56], [4.56, 10.77, 40.3], [2.21, 8.52, 40.3], [2.21, 8.52, 37.14], [4.56, 10.77, 37.14], [4.56, 10.77, 33.98], [2.21, 8.52, 33.98], [2.2, 8.67, 30.82], [4.5, 10.93, 30.81], [4.53, 11.18, 27.92], [2.15, 8.91, 27.65], [4.68, 6.25, 46.54], [2.02, 4.01, 46.6], [2.23, 4.01, 43.59], [4.39, 6.27, 43.56], [4.56, 6.26, 40.3], [2.21, 4.01, 40.3], [2.21, 4.01, 37.14], [4.56, 6.26, 37.14], [4.56, 6.26, 33.98], [2.21, 4.01, 33.98], [2.22, 3.79, 30.9], [4.49, 6.52, 30.48], [4.46, 7.07, 27.68], [2.19, 4.39, 27.6]], "relaxed_positions_A": [[2.38, 1.9, 7.16], [0.04, 3.74, 7.16], [4.47, 1.73, 7.27], [2.13, 3.91, 7.27], [2.45, 4.71, 8.64], [0.1, 0.93, 8.63], [4.11, 5.02, 8.66], [1.77, 0.61, 8.66], [2.11, 3.92, 10.02], [4.46, 1.71, 10.02], [4.68, 3.76, 10.25], [2.33, 1.88, 10.25], [2.34, 4.7, 11.93], [4.68, 0.94, 11.93], [4.45, 4.53, 12.15], [2.11, 1.11, 12.15], [2.44, 1.91, 13.51], [0.1, 3.73, 13.51], [4.11, 2.2, 13.51], [1.76, 3.44, 13.51], [2.11, 1.11, 14.87], [4.45, 4.53, 14.87], [4.68, 0.94, 15.1], [2.34, 4.7, 15.1], [2.34, 1.88, 16.77], [4.68, 3.75, 16.77], [4.45, 1.71, 17.0], [2.11, 3.93, 17.0], [2.44, 4.72, 18.36], [0.1, 0.91, 18.36], [4.11, 5.02, 18.36], [1.76, 0.62, 18.36], [2.11, 3.93, 19.72], [4.45, 1.71, 19.72], [4.67, 3.76, 19.96], [2.34, 1.89, 19.91], [2.32, 4.69, 21.64], [4.68, 0.92, 21.59], [4.44, 4.51, 21.92], [2.11, 1.11, 21.78], [2.43, 1.83, 23.18], [0.11, 3.65, 23.23], [4.11, 2.13, 23.21], [1.77, 3.39, 23.23], [2.09, 0.98, 24.48], [4.45, 4.41, 24.67], [0.01, 0.79, 24.72], [2.32, 4.7, 24.77], [2.38, 7.53, 7.16], [0.04, 9.38, 7.16], [4.47, 7.37, 7.27], [2.13, 9.55, 7.27], [2.45, 10.34, 8.64], [0.1, 6.57, 8.63], [4.11, 10.66, 8.66], [1.77, 6.25, 8.66], [2.11, 9.56, 10.02], [4.46, 7.35, 10.02], [4.68, 9.4, 10.25], [2.33, 7.51, 10.25], [2.34, 10.34, 11.93], [4.68, 6.57, 11.93], [4.45, 10.16, 12.15], [2.11, 6.75, 12.15], [2.44, 7.54, 13.51], [0.1, 9.37, 13.51], [4.11, 7.84, 13.51], [1.76, 9.08, 13.51], [2.11, 6.75, 14.87], [4.45, 10.16, 14.87], [4.68, 6.57, 15.1], [2.34, 10.34, 15.1], [2.34, 7.52, 16.77], [4.68, 9.39, 16.77], [4.45, 7.35, 17.0], [2.11, 9.56, 17.0], [2.44, 10.36, 18.36], [0.1, 6.55, 18.36], [4.11, 10.65, 18.36], [1.76, 6.26, 18.36], [2.11, 9.56, 19.72], [4.45, 7.35, 19.72], [4.67, 9.4, 19.97], [2.34, 7.53, 19.93], [2.32, 10.34, 21.66], [4.68, 6.57, 21.61], [4.45, 10.15, 21.88], [2.1, 6.72, 21.79], [2.43, 7.49, 23.19], [0.09, 9.33, 23.25], [4.1, 7.78, 23.19], [1.76, 9.02, 23.21], [2.09, 6.65, 24.52], [4.44, 10.05, 24.65], [4.68, 6.57, 24.77], [2.34, 10.17, 24.86], [2.38, 13.17, 7.16], [0.04, 15.02, 7.16], [4.47, 13.0, 7.27], [2.13, 15.18, 7.27], [2.45, 15.98, 8.64], [0.1, 12.21, 8.63], [4.11, 16.3, 8.66], [1.77, 11.89, 8.66], [2.11, 15.2, 10.02], [4.46, 12.99, 10.02], [4.68, 15.04, 10.25], [2.33, 13.15, 10.25], [2.34, 15.97, 11.93], [4.68, 12.21, 11.93], [4.45, 15.8, 12.15], [2.11, 12.38, 12.15], [2.44, 13.18, 13.51], [0.1, 15.01, 13.51], [4.11, 13.47, 13.51], [1.76, 14.71, 13.51], [2.11, 12.38, 14.87], [4.45, 15.8, 14.87], [4.68, 12.21, 15.1], [2.34, 15.97, 15.1], [2.34, 13.16, 16.77], [4.68, 15.03, 16.77], [4.45, 12.98, 17.0], [2.11, 15.2, 17.0], [2.44, 16.0, 18.36], [0.1, 12.19, 18.36], [4.11, 16.29, 18.36], [1.76, 11.89, 18.36], [2.11, 15.2, 19.72], [4.45, 12.98, 19.72], [4.67, 15.02, 19.98], [2.33, 13.15, 19.94], [2.32, 15.9, 21.7], [4.67, 12.21, 21.63], [4.46, 15.75, 21.94], [2.11, 12.4, 21.82], [2.43, 13.08, 23.26], [0.1, 14.93, 23.33], [4.1, 13.41, 23.28], [1.76, 14.64, 23.32], [2.09, 12.19, 24.54], [4.45, 15.72, 24.72], [0.01, 12.06, 24.74], [2.34, 15.91, 24.89], [2.38, 18.81, 7.16], [0.04, 20.65, 7.16], [4.47, 18.64, 7.27], [2.13, 20.82, 7.27], [2.45, 21.62, 8.64], [0.1, 17.84, 8.63], [4.11, 21.94, 8.66], [1.77, 17.53, 8.66], [2.11, 20.84, 10.02], [4.46, 18.62, 10.02], [4.68, 20.67, 10.25], [2.33, 18.79, 10.25], [2.34, 21.61, 11.93], [4.68, 17.85, 11.93], [4.45, 21.44, 12.15], [2.11, 18.02, 12.15], [2.44, 18.82, 13.51], [0.1, 20.64, 13.51], [4.11, 19.11, 13.51], [1.76, 20.35, 13.51], [2.11, 18.02, 14.87], [4.45, 21.44, 14.87], [4.68, 17.85, 15.1], [2.34, 21.61, 15.1], [2.34, 18.79, 16.77], [4.68, 20.67, 16.77], [4.45, 18.62, 17.0], [2.11, 20.84, 17.0], [2.44, 21.63, 18.36], [0.1, 17.82, 18.36], [4.11, 21.93, 18.36], [1.76, 17.53, 18.36], [2.11, 20.84, 19.72], [4.45, 18.62, 19.72], [4.67, 20.66, 19.96], [2.34, 18.78, 19.93], [2.32, 21.59, 21.64], [4.68, 17.78, 21.6], [4.44, 21.43, 21.92], [2.12, 17.99, 21.78], [2.44, 18.72, 23.18], [0.11, 20.54, 23.22], [4.11, 19.03, 23.19], [1.77, 20.29, 23.21], [2.09, 17.91, 24.5], [4.45, 21.29, 24.66], [4.69, 17.75, 24.75], [2.34, 21.55, 24.78], [4.68, 1.71, 46.53], [2.02, 22.03, 46.59], [2.23, 22.03, 43.58], [4.39, 1.73, 43.55], [4.55, 1.73, 40.29], [2.21, 22.02, 40.29], [2.21, 22.02, 37.13], [4.55, 1.73, 37.13], [4.55, 1.73, 33.97], [2.21, 22.02, 33.97], [2.39, 21.86, 30.86], [4.49, 1.74, 30.78], [4.51, 3.04, 26.45], [2.21, 21.71, 27.62], [4.68, 19.75, 46.53], [2.02, 17.52, 46.59], [2.23, 17.52, 43.58], [4.39, 19.77, 43.55], [4.55, 19.77, 40.29], [2.21, 17.51, 40.29], [2.21, 17.51, 37.13], [4.55, 19.77, 37.13], [4.55, 19.77, 33.97], [2.21, 17.51, 33.97], [2.38, 17.53, 30.69], [4.54, 19.76, 30.8], [4.56, 20.12, 26.65], [2.21, 17.34, 27.71], [4.68, 15.24, 46.53], [2.02, 13.01, 46.59], [2.23, 13.01, 43.58], [4.39, 15.26, 43.55], [4.55, 15.26, 40.29], [2.21, 13.0, 40.29], [2.21, 13.0, 37.13], [4.55, 15.26, 37.13], [4.55, 15.26, 33.97], [2.21, 13.0, 33.97], [2.29, 13.2, 30.75], [4.54, 15.3, 30.8], [4.6, 15.36, 27.6], [2.19, 13.11, 27.76], [4.68, 10.73, 46.53], [2.02, 8.5, 46.59], [2.23, 8.5, 43.58], [4.39, 10.75, 43.55], [4.55, 10.75, 40.29], [2.21, 8.49, 40.29], [2.21, 8.49, 37.13], [4.55, 10.75, 37.13], [4.55, 10.75, 33.97], [2.21, 8.49, 33.97], [2.24, 8.62, 30.84], [4.5, 10.83, 30.84], [4.56, 11.11, 27.94], [2.14, 8.87, 27.68], [4.68, 6.22, 46.53], [2.02, 3.99, 46.59], [2.23, 3.99, 43.58], [4.39, 6.24, 43.55], [4.55, 6.24, 40.29], [2.21, 3.98, 40.29], [2.21, 3.98, 37.13], [4.55, 6.24, 37.13], [4.55, 6.24, 33.97], [2.21, 3.98, 33.97], [2.26, 3.76, 30.9], [4.47, 6.39, 30.61], [4.47, 6.98, 27.79], [2.17, 4.37, 27.64]], "largest_force_eV_per_A": 0.06}, "notes_on_the_results": {"warnings": ["Over the whole zone, and with spin–orbit coupling, HSE06 leaves SnTe next to no gap, so it has no band edges to line up.", "The joined cell has rearranged, moving an atom of Sn in SnTe by 1.8 Å, and another search could end elsewhere.", "The crystals have begun to react or mix, and the values include that. These atoms have lost at least half of their shortest bonds to their own crystal, and are bonded to the other: 1 Sn of SnTe (from Te to N)."], "why_null": "Values of hse06_gap_eV, bare_ionisation_energy_eV, bare_electron_affinity_eV, valence_offset_eV, conduction_offset_eV and alignment that aren't known to be sound are left out."}, "run_times": ["structure search with the learned potential PET-MAD and D3 (262 atoms): 869 s on 16 vCPUs (AMD EPYC).", "r²SCAN+rVV10 potentials and edges of a bulk crystal in our DFT code, 2 runs (2 to 12 atoms): 4 to 14 s each on 16 vCPUs (AMD EPYC, Intel Xeon).", "HSE06 band edges of a bulk crystal in our DFT code, 2 runs (2 to 12 atoms): 4 to 14 s each on 16 vCPUs (AMD EPYC).", "r²SCAN+rVV10 relaxation of a slab in our DFT code, 4 runs (70 to 262 atoms): 111 to 4,250 s each on 16 vCPUs (AMD EPYC, Intel Xeon).", "r²SCAN+rVV10 single point of a slab in our DFT code (262 atoms): 407 s on 60 vCPUs (Intel Xeon).", "r²SCAN+rVV10 single point of a slab in our DFT code, 2 runs (70 to 192 atoms): 194 to 272 s each on 16 vCPUs (Intel Xeon).", "HSE06 band edges of Mg₂PN₃, at listed points and over the zone, in our DFT code (12 atoms): 14 s on 16 vCPUs (AMD EPYC).", "HSE06 band edges of SnTe, at listed points and over the zone, in our DFT code (2 atoms): 7 s on 16 vCPUs (AMD EPYC).", "HSE06 band edges of SnTe over the zone, without and with spin–orbit coupling, each started from r²SCAN, in our DFT code (2 atoms): 16 s on 16 vCPUs (Intel Xeon)."]}